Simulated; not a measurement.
{"property": "how strain changes a point defect's energies", "host": "α-Al2O3", "formula": "Al2O3", "defect": "Ge on a site of Al", "symbol": "Ge_Al", "method": "Plane-wave PAW DFT, in a supercell of 190 sites with one k-point away from Γ, Gaussian smearing of 0.01 eV and no symmetry, at 0 K and without vibrations, dispersion or spin–orbit coupling. Each charge starts from its own lowest site, structure and spin, which a search of many sites, rebonded shapes and random moves had found in r²SCAN and HSE06, without strain and with an older build. HSE06 relaxed the atoms to 0.005 eV/Å without strain, and to 0.01 at each strain of the series. DD-r²SCAN and r²SCAN each moved the atoms again, without strain. Each method has its own lattice and elastic constants, and its cutoff's middle is 510 eV in HSE06, 570 eV in DD-r²SCAN and 570 eV in r²SCAN. DD-r²SCAN is a dielectric-dependent global hybrid on r²SCAN, whose 32.2% of exact exchange is the inverse of r²SCAN's optical permittivity. G₀W₀ gives only the slope of the host's gap, on r²SCAN's orbitals and lattice and among 4×4×4 k-points. Each relaxed cell was searched for lower electronic states. A strained one starts from the unstrained structure and magnetic order, so another form may come lower under strain. Dipoles come from the stress less the perfect supercell's, averaged over the defect's own symmetry. Charged formation energies have Kumagai and Oba's correction, with r²SCAN's static permittivity and its slope in the strain. Their dipoles take the band edge's own slope, in place of the program's estimated offset.", "known_error": "Against measurements, and as a share of their mean size, HSE06 missed the volumes of 12 dopants in Si, Ge, GaAs and diamond by 20% on average, the pressure shifts of 16 levels in Si, Ge, GaAs and InP by 19%, and the traceless dipoles of 6 defects in Si and diamond by 26%, with every clear sign right. Most of those levels' shifts are largely the band's own. No other host was checked, and so no oxide or nitride.", "definitions": "Strain and stress are positive in tension. The conventional cell's a lies along x and its b in the plane of x and y, and tensors are listed as xx, yy, zz, yz, xz and xy. The elastic dipole is minus the formation energy's slope in the strain, with the atoms' chemical potentials fixed. The relaxation volume is that energy's slope in the pressure, where 1 Å³ is 6.24 meV/GPa. It's the crystal's change of volume at a fixed number of sites. An atom's listed neighbours are only its nearest, and may leave out bonds that are over about a tenth longer. A charged defect's values depend on where its electrons go, and have the Fermi level tied to the valence band's top unless they name the conduction band. Where a strain splits either edge, dipoles and slopes take its mean, while the series takes the highest valence state and the lowest conduction one. Under biaxial strain the crystal is a film on the named plane with a free face, and under uniaxial stress a bar along the named direction with free sides, both by linear elasticity. The values hold only for the printed form and its copies under the host's symmetry. Any form on an unlike site or along an unlike bond wasn't strained, though it can lie close in energy and have slopes of the other sign.", "notes": ["By the search it can also take the charge -3, at which it wasn't strained."], "host_crystal": {"space_group": "R-3c", "a_b_c_Å": {"HSE06": [4.753, 4.753, 12.98], "DD-r²SCAN": [4.719, 4.719, 12.89], "r²SCAN": [4.759, 4.759, 12.996]}, "volume_per_atom_Å3": {"HSE06": 8.46, "DD-r²SCAN": 8.29, "r²SCAN": 8.5}, "bulk_modulus_GPa": {"HSE06": 258, "DD-r²SCAN": 277, "r²SCAN": 255}, "elastic_constants_in_HSE06_GPa": {"C11": 500, "C12": 166, "C13": 121, "C14": 21, "C24": -21, "C33": 503, "C44": 150, "C56": 21, "C66": 167}, "band_gap_eV": {"HSE06": 8.17, "DD-r²SCAN": 10.51, "r²SCAN": 7.15}, "gap_under_pressure_meV_per_GPa": {"HSE06": 51.3, "DD-r²SCAN": 50.2, "r²SCAN": 49.6, "G₀W₀": 56.8}, "dipole_to_add_per_unit_charge_for_the_conduction_band_in_HSE06_eV": [17.6, 17.6, 5.3, 0.0, 0.0, 0.0]}, "states": [{"charge": 1, "net_spin_μB": 0, "structure_in_HSE06": {"point_group_within_0.1_Å": "3", "in_words": "One Ge has 6 O at 1.84 to 1.95 Å, and lies on a site of Al, which in the perfect crystal has 6 neighbours at a mean 1.91 Å.", "nearest_atoms_Å": ["Ge 0.00 0.00 0.00", "O -0.74 1.46 0.84", "O -0.90 -1.37 0.84", "O 1.64 -0.09 0.84", "O 0.74 -1.25 -1.30", "O -1.45 -0.01 -1.30", "O 0.71 1.26 -1.30"]}, "Bader_charges_and_volumes_in_HSE06": "Ge +2.59 e and 5.9 Å³; the perfect host's Al +2.59 e and 3.1 Å³; the perfect host's O -1.72 e and 12.0 Å³", "elastic_dipole_eV": {"HSE06": [-0.1, -0.1, 7.7, 0.0, 0.0, 0.0], "DD-r²SCAN": [-0.4, -0.4, 7.6, 0.0, 0.0, 0.0], "r²SCAN": [0.1, 0.1, 8.0, 0.0, 0.0, 0.0]}, "relaxation_volume_Å3": {"HSE06": 1.7, "DD-r²SCAN": 1.4, "r²SCAN": 1.8}, "relaxation_volume_with_the_Fermi_level_at_the_conduction_band_Å3": {"HSE06": 9.9, "DD-r²SCAN": 9.4, "r²SCAN": 9.8}, "slopes_of_the_formation_energy": {"meV_per_%_of_biaxial_strain": {"(0 0 1)": {"HSE06": 39, "DD-r²SCAN": 45, "r²SCAN": 35}}, "meV_per_%_of_strain_under_uniaxial_stress": {"[1 0 0]": {"HSE06": 14, "DD-r²SCAN": 16, "r²SCAN": 12}}}}, {"charge": -1, "net_spin_μB": 0, "structure_in_HSE06": {"point_group_within_0.1_Å": "3", "in_words": "One Ge has 3 O at 2.07 Å and 3 O at 2.29 Å, and lies 0.27 Å from a site of Al, which in the perfect crystal has 6 neighbours at a mean 1.91 Å. The host's other largest moves are O by 0.33 Å, O by 0.33 Å and O by 0.33 Å.", "nearest_atoms_Å": ["Ge 0.00 0.00 0.00", "O -1.98 -0.12 0.60", "O 1.10 -1.65 0.60", "O 0.88 1.78 0.60", "O -0.73 1.35 -1.69", "O -0.81 -1.31 -1.69", "O 1.54 -0.04 -1.69"]}, "Bader_charges_and_volumes_in_HSE06": "Ge +1.42 e and 11.1 Å³", "elastic_dipole_eV": {"HSE06": [26.0, 26.0, 9.3, 0.0, 0.0, 0.0], "DD-r²SCAN": [27.6, 27.6, 8.9, 0.0, 0.0, 0.0], "r²SCAN": [25.7, 25.7, 9.0, 0.0, 0.0, 0.0]}, "relaxation_volume_Å3": {"HSE06": 12.4, "DD-r²SCAN": 12.1, "r²SCAN": 12.4}, "relaxation_volume_with_the_Fermi_level_at_the_conduction_band_Å3": {"HSE06": 4.2, "DD-r²SCAN": 4.1, "r²SCAN": 4.4}, "slopes_of_the_formation_energy": {"meV_per_%_of_biaxial_strain": {"(0 0 1)": {"HSE06": -474, "DD-r²SCAN": -509, "r²SCAN": -471}}, "meV_per_%_of_strain_under_uniaxial_stress": {"[1 0 0]": {"HSE06": -166, "DD-r²SCAN": -180, "r²SCAN": -166}}}}], "levels": [{"transition": "(+1/-1)", "above_the_valence_band_eV": {"HSE06": 5.64, "DD-r²SCAN": 7.07, "r²SCAN": 4.81}, "growth_of_its_distance_from_the_valence_band_meV_per_GPa": {"HSE06": 34, "DD-r²SCAN": 33, "r²SCAN": 33}, "growth_of_its_distance_from_the_conduction_band_meV_per_GPa": {"HSE06": 18, "DD-r²SCAN": 17, "r²SCAN": 17}}], "agreement_of_the_methods": "Each of the defect's volumes and slopes has 3 methods. Of the 10 that aren't close to zero, they agree on every sign, and their range is a median 7% of the largest size. They agree on the order of the charges' volumes.", "series_in_HSE06": {"hydrostatic_pressure": {"volume_change_%": [-1.5, 0.0, 1.5], "pressure_GPa": [3.99, 0.0, -3.74], "band_gap_eV": [8.369, 8.17, 7.973], "charge_+1": {"change_in_formation_energy_meV": [42, 0, -39], "the_same_at_the_conduction_band_meV": [241, 0, -236], "mean_distance_from_Ge_to_its_6_nearest_O_Å": [1.887, 1.895, 1.902]}, "charge_-1": {"change_in_formation_energy_meV": [301, 0, -297], "mean_distance_from_Ge_to_its_6_nearest_O_Å": [2.17, 2.18, 2.191]}, "(+1/-1)_above_the_valence_band_eV": [5.773, 5.644, 5.515]}, "biaxial_strain_on_(0 0 1)": {"strain_%": [-2.0, -1.0, 0.0, 1.0, 2.0], "stress_GPa": [-13.01, -6.29, 0.0, 5.88, 11.37], "volume_change_per_unit_strain": 1.52, "band_gap_eV": [8.594, 8.408, 8.17, 7.843, 7.519], "rise_of_the_valence_top_beyond_its_mean_slope_meV": [222, 88, 0, -2, -6], "charge_+1": {"change_in_formation_energy_meV": [150, 50, 0, 38, 75], "the_same_at_the_conduction_band_meV": [574, 288, 0, -289, -576], "mean_distance_from_Ge_to_its_6_nearest_O_Å": [1.879, 1.887, 1.895, 1.903, 1.911]}, "charge_-1": {"change_in_formation_energy_meV": [726, 388, 0, -471, -933], "mean_distance_from_Ge_to_its_6_nearest_O_Å": [2.157, 2.168, 2.18, 2.192, 2.204]}, "(+1/-1)_above_the_valence_band_eV": [5.932, 5.813, 5.644, 5.389, 5.14]}, "uniaxial_stress_along_[1 0 0]": {"strain_%": [-1.0, 0.0, 1.0], "stress_GPa": [-4.3, 0.0, 4.23], "volume_change_per_unit_strain": 0.53, "band_gap_eV": [8.242, 8.17, 8.053], "rise_of_the_valence_top_beyond_its_mean_slope_meV": [40, 0, 0], "charge_+1": {"change_in_formation_energy_meV": [27, 0, 14], "the_same_at_the_conduction_band_meV": [99, 0, -103], "mean_distance_from_Ge_to_its_6_nearest_O_Å": [1.892, 1.895, 1.897]}, "charge_-1": {"change_in_formation_energy_meV": [122, 0, -170], "mean_distance_from_Ge_to_its_6_nearest_O_Å": [2.176, 2.18, 2.185]}, "(+1/-1)_above_the_valence_band_eV": [5.691, 5.644, 5.552]}}, "run_times": ["HSE06 relaxation and search for lower states of the perfect supercell, in the DFT code (190 atoms): 35 s on one H200.", "HSE06 relaxation and search for lower states, in the DFT code, 2 runs (190 atoms): 24 to 25 s each on one H200.", "HSE06 relaxations and searches for lower states under strain of the perfect supercell, in the DFT code (190 atoms): 43 s on one H100.", "HSE06 relaxations and searches for lower states under strain of the perfect supercell, in the DFT code, 2 runs (190 atoms): 41 to 74 s each on one H200.", "HSE06 relaxations and searches for lower states under strain, in the DFT code, 2 runs (190 atoms): 127 to 137 s each on one H200.", "DD-r²SCAN relaxation and search for lower states of the perfect supercell, in the DFT code (190 atoms): 36 s on one H200.", "DD-r²SCAN relaxation and search for lower states, in the DFT code, 2 runs (190 atoms): 33 to 44 s each on one H200.", "r²SCAN relaxation and search for lower states of the perfect supercell, in the DFT code (190 atoms): 118 s on 8 vCPUs (AMD EPYC).", "r²SCAN relaxation and search for lower states, in the DFT code, 2 runs (190 atoms): 72 to 186 s each on 8 vCPUs (AMD EPYC, Intel Xeon)."]}